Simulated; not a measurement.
{"formula": "EuZrSi3O9", "space_group": "P-6c2", "property": "Bader charges", "method": {"name": "r²SCAN, with Bader's analysis of the density", "program": "our DFT code", "known_error": "In our tests on over 100 crystals, our DFT code's and VASP's mean charges of an element differed by 0.01 e in the median, and by about 0.3 e at most, in perchlorates, where our DFT code's match a calculation with all the electrons."}, "notes": ["Sites are numbered by element in the order of the structure's list, and are given only where an element's atoms differ by 0.05 e or more.", "A Bader charge is not an oxidation state: in a salt it's usually smaller, and in an alloy it also counts how the atoms share the space.", "Our own script averages the atoms' charges, and gives any maximum of the density on a bond between two like atoms of a non-metal or metalloid to those atoms.", "The remaining notes are on the crystal's structure and ground state.", "r²SCAN can make the volume of a compound of divalent Eu 5% too small.", "r²SCAN puts europium's filled 4f states too high, so the real gap may be much wider than r²SCAN's.", "r²SCAN can choose the wrong magnetic order, or give one to a crystal that really has none."], "caution": "The crystal's structure or ground state is in some doubt; see the notes after the results.", "structure": {"cell": {"a": 6.62, "c": 10.076}, "sites": [["Eu", "2a", 0, 0, 0], ["Zr", "2c", "1/3", "2/3", 0], ["Si", "6k", 0.4311, 0.0533, 0.25], ["O", "6k", 0.4203, 0.2941, 0.25], ["O", "12l", 0.0866, 0.3904, 0.1161]], "relaxed_in": "r²SCAN", "starting_structure": "a guess, made by putting other elements into another crystal's structure, and relaxing or resizing it with learned potentials"}, "values": {"mean_charges_e": {"Eu": 1.71, "Zr": 2.77, "Si": 3.33, "O": -1.61}, "charges_of_unlike_sites_e": {"O1": -1.7, "O2": -1.56}, "mean_basin_volumes_Å3": {"Eu": 21.1, "Zr": 10.1, "Si": 2.8, "O": 16.5}}, "ground_state": {"method": "r²SCAN", "program": "our DFT code", "energy_above_hull_meV_per_atom": 12, "magnetic_order": "ferromagnetic", "kind_of_order_is_decided_in_this_method": false}, "notes_on_the_results": {"notes": ["The remaining notes are on the crystal's structure and ground state.", "The magnetic order is undecided, since the lowest states are too close to rank with confidence.", "The gap depends on the order: in r²SCAN and on the same k-points, another state, with opposed spins and no net moment, has a gap that is 0.07 eV wider."]}, "run_times": {"this_property": ["Our DFT code, r²SCAN single point with Bader charges (28 atoms, 144 k-points, spin-polarised): 76 s on 16 vCPUs (Intel Xeon)."]}}